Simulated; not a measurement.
{"formula": "Ba8AgAs5", "space_group": "I-4", "property": "band gap", "method": {"name": "HSE06, without phonons or spin–orbit coupling, but for the values that name the coupling", "program": "dft", "known_error": "In our tests on 80 compounds of Cu or Ag, HSE06 missed the measured gap by 0.35 eV on average, and was usually too narrow."}, "notes": ["HSE06's band edges were sought on its k-mesh, at points where the ground state's bands lie at or near their edges, and where its own levels pointed to a narrower gap. So a place that symmetry doesn't fix is usually taken from those bands, and is only rough.", "Coordinates of k are in the reciprocal axes of the conventional cell."], "structure": {"cell": {"a": 9.985, "c": 9.905}, "sites": [["Ba", "8g", 0.0687, 0.1876, 0.3142], ["Ba", "8g", 0.0787, 0.3341, 0.9436], ["Ag", "2a", 0, 0, 0], ["As", "2c", 0, 0.5, 0.25], ["As", "8g", 0.1314, 0.254, 0.6269]], "relaxed_in": "r²SCAN+rVV10", "starting_structure": "a guess, made by putting other elements into another crystal's structure, and relaxing or resizing it with learned potentials"}, "values": {"band_gap_eV": 1.5, "gap_type": "indirect, but nearly direct", "valence_top_at": "Γ", "conduction_bottom_at": "near k = (0.5, 0.25, 0.5)", "least_direct_gap_eV": 1.52, "least_direct_gap_at": "near k = (0.5, 0.25, 0.5)", "band_gap_with_spin_orbit_eV": 1.44}, "ground_state": {"method": "r²SCAN+rVV10", "program": "dft", "energy_above_hull_meV_per_atom": 0, "band_gap_eV": 1.18, "magnetic_order": "none"}, "notes_on_the_results": {"notes": ["The gap with spin–orbit coupling is HSE06's, less the 0.06 eV that the coupling takes from the gap in r²SCAN on this structure."]}, "run_times": {"this_property": ["HSE06 single point with band energies (14 atoms, 32 k-points, bands at 4 k-points): 48 s on 16 vCPUs (AMD EPYC).", "r²SCAN single point, 2 runs (14 atoms): 11 s (3×3×3 k-mesh) and 21 s (96 k-points) on 4 vCPUs (AMD EPYC).", "r²SCAN single point with band energies, 2 runs (14 atoms, 3×3×3 k-mesh): 14 s (bands at 36 k-points) and 18 s (bands at 44 k-points) on 16 vCPUs (AMD EPYC).", "r²SCAN single point with band energies, 2 runs (14 atoms, 3×3×3 k-mesh, bands at 15 k-points): 25 to 27 s each on 4 vCPUs (AMD EPYC).", "r²SCAN+SOC single point with band energies (14 atoms, 3×3×3 k-mesh, with a search for the band edges over many further k-points): 73 s on 16 vCPUs (AMD EPYC).", "Together these used 46 vCPU-minutes.", "Of these, the runs added for a study of the band edges with spin–orbit coupling (methods run: r²SCAN, r²SCAN+SOC) used 34 vCPU-minutes.", "A calculation may also rest on runs that weren't added for it."]}}